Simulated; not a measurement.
{"subject": "Diffusion of S in place of Si, with one Si vacancy, along the (101) twin boundary of TiSi2 (C54)", "series": ["Vacancies, alone or with a guest, diffusing along the (101) twin boundary of TiSi2 (C54), in which the moving element changes", "Diffusion of S in place of Si, with one Si vacancy, along grain boundaries of TiSi2 (C54), in which the boundary changes"], "method": "Plane-wave PAW r²SCAN, at a cutoff of 360 eV, with no spin–orbit coupling, zero-point energy, tunnelling or entropy. The periodic cell has 168 sites and one defect, 9.6 Å from its images. Its size is fixed, as are the atoms at its second boundary, 14.5 Å away. The perfect crystal's cell has 96 sites, and meshes that are about as dense. A learned potential proposed the defect's forms and the hops between them, some of several atoms at once, within about 4.5 Å of the boundary. An optimiser of ours then relaxed on r²SCAN's forces the forms that might be lowest, and the forms and saddles of the lowest routes, aiming at 0.03 eV/Å, on 6 k-points and with a Gaussian smearing of 0.25 eV. Those runs had no spin. It passed by those of the host's hops that the potential, corrected by the case's DFT results, put about 0.3 eV or more under their route's top. Hops in which atoms pass from site to site in a ring round the cell, or that take an antisite about half its width from the rest of the defect, were left out. Each relaxed hop was traced from end to end, in steps that move no atom by more than about 1 Å, so a short one may have no points but its ends and its top. No frequencies were calculated. Each energy is a single point on 24 k-points, with a search for lower electronic states, extrapolated from a smearing of 0.15 eV. There the program solves a few k-points and interpolates to the rest, and the search's trials take a coarser mesh. The other methods are such single points on r²SCAN's deciding structures, on 24 k-points, scaled to their own volume of TiSi2: PBEsol (330 eV, lengths × 0.996) and RPBE (330 eV, lengths × 1.0114). Lengths, charges and moments are r²SCAN's. A route is a chain of hops that carries S on without end, at least partly along the named direction, and its migration barrier is its highest point over that defect's lowest form. A guest and its vacancy or extra atom travel together, within about half the cell's width, so routes on which they part are left out. Of the host's atoms only Si was sent from site to site, so forms and routes with antisites weren't sought, though any that turned up count. They could raise or lower the barrier. Each migration barrier counts from the lowest state in its own cell, so where the boundary binds the mover it can have a higher one than the crystal and still carry more.", "known_errors": "In random cases without a gap, a second search, twice as hard and on another potential, changed the easiest direction's value by 0.03 eV on average (2% of the mean value), and by over 0.1 eV in 4 of 32, and the other direction's by 0.02 eV on average (1% of the mean value), and by over 0.1 eV in 3 of 32. In tests, mostly of metals' grain boundaries, a new search in a cell of about twice the area changed the easiest direction's value by 0.15 eV on average (8% of the mean value), and by over 0.1 eV in 7 of 12, and the other direction's by 0.13 eV on average (6% of the mean value), and by over 0.1 eV in 3 of 11. One ordered boundary or interface at 0 K isn't a real one, which is more disordered and has many routes. ", "lab_check": "Too few measurements could be compared to pass or fail our migration barriers in conducting compounds. The mean error of r²SCAN was 1.56 eV for 3 loosely measured activation energies of guests in films of TiN (205% of their size, with all of ours too high). Such measurements disagree widely, and a film may have open gaps between its grains.", "clean_boundary": {"method": "r²SCAN", "crystal": "C54", "disorientation_deg": 58.59, "energy_J_m2": 0.306, "excess_volume_A": -0.12, "work_of_separation_J_m2": 3.55, "roomiest_hole_radius_A": 1.76, "roomiest_hole_radius_in_the_bulk_A": 1.74, "repeat_in_coincidence_cells": 1, "found_by": "A search of 928 trials on interatomic potentials, ranked by the learned PET-MAD, varied the grains' slide, the boundary's number of atoms and its repeat, at the crystal's composition. r²SCAN relaxed the lowest candidates, and this is the lowest of those that ended soundly, or the simplest that ties with it."}, "in_the_perfect_crystal": [{"defect": "S in place of Si, with one Si vacancy", "searched": {"PET-MAD": {"starts": 48, "forms": 20, "paths": 64}, "r²SCAN": {"forms": 6, "paths": 5, "further_tops_looked_at": 1}}, "forms": [{"form": "A", "S": {"neighbours_A": {"Ti": [2.46, 2.48, 2.57, 2.7, 2.75], "Si": [2.64, 2.71, 2.86, 2.94]}, "next_atom_beyond_those_A": 3.18, "Voronoi_volume_A3": 15.5, "from_the_nearest_Si_site_A": 0.05, "Bader_charge_e": -1.17}, "emptiest_Si_site_before_it_was_emptied": {"neighbours_A": {"Si": [2.52, 2.52, 2.67, 2.79, 2.79, 3.19, 3.19, 3.19, 3.19], "Ti": [2.55, 2.55, 2.74, 2.74, 2.78]}, "next_atom_beyond_those_A": 4.18, "Voronoi_volume_A3": 13.9}, "nearest_atom_to_that_site_now_A": 2.47, "S_to_that_A": 2.49, "over_the_lowest_form_eV": {"r²SCAN": 0.0}}, {"form": "B", "S": {"neighbours_A": {"Ti": [2.43, 2.5, 2.6, 2.65, 2.85], "Si": [2.55, 2.74, 2.83, 2.99]}, "next_atom_beyond_those_A": 3.14, "Voronoi_volume_A3": 15.2, "from_the_nearest_Si_site_A": 0.17, "Bader_charge_e": -1.19}, "emptiest_Si_site_before_it_was_emptied": {"neighbours_A": {"Si": [2.52, 2.52, 2.67, 2.79, 2.79, 3.19, 3.19, 3.19, 3.19], "Ti": [2.55, 2.55, 2.74, 2.74, 2.78]}, "next_atom_beyond_those_A": 4.18, "Voronoi_volume_A3": 13.9}, "nearest_atom_to_that_site_now_A": 2.5, "S_to_that_A": 2.62, "over_the_lowest_form_eV": {"r²SCAN": 0.19}}, {"form": "C", "S": {"neighbours_A": {"Ti": [2.51, 2.51, 2.6, 2.6, 2.85], "Si": [2.58, 2.58, 2.97, 2.97]}, "next_atom_beyond_those_A": 3.21, "Voronoi_volume_A3": 15.7, "from_the_nearest_Si_site_A": 0.16, "Bader_charge_e": -1.16}, "emptiest_Si_site_before_it_was_emptied": {"neighbours_A": {"Si": [2.52, 2.52, 2.67, 2.79, 2.79, 3.19, 3.19, 3.19, 3.19], "Ti": [2.55, 2.55, 2.74, 2.74, 2.78]}, "next_atom_beyond_those_A": 4.18, "Voronoi_volume_A3": 13.9}, "nearest_atom_to_that_site_now_A": 2.52, "S_to_that_A": 2.52, "over_the_lowest_form_eV": {"r²SCAN": 0.5}}, {"form": "D", "S": {"neighbours_A": {"Ti": [2.47, 2.48, 2.63, 2.67, 2.74], "Si": [2.62, 2.64, 2.76, 2.92, 2.93]}, "next_atom_beyond_those_A": 3.21, "Voronoi_volume_A3": 14.2, "from_the_nearest_Si_site_A": 0.04, "Bader_charge_e": -1.15}, "emptiest_Si_site_before_it_was_emptied": {"neighbours_A": {"Si": [2.52, 2.52, 2.67, 2.79, 2.79, 3.19, 3.19, 3.19, 3.19], "Ti": [2.55, 2.55, 2.74, 2.74, 2.78]}, "next_atom_beyond_those_A": 4.18, "Voronoi_volume_A3": 13.9}, "nearest_atom_to_that_site_now_A": 2.52, "S_to_that_A": 4.72, "over_the_lowest_form_eV": {"r²SCAN": 0.61}}], "main_hops": [{"hop": 1, "between_forms": ["B", "B"], "atoms_that_move_A": [["S", 2.46]], "S_at_the_top": {"neighbours_A": {"Si": [2.39, 2.58], "Ti": [2.44, 2.45, 2.47, 2.64]}, "next_atom_beyond_those_A": 3.27, "Voronoi_volume_A3": 16.6, "Bader_charge_e": -1.28}, "top_over_its_two_ends_eV": {"r²SCAN": [0.43, 0.43]}, "top_over_the_lowest_form_eV": {"r²SCAN": 0.62}}, {"hop": 2, "between_forms": ["one that isn't listed", "D"], "atoms_that_move_A": [["Si", 2.58]], "Si_at_the_top": {"neighbours_A": {"Si": [2.29, 2.44], "Ti": [2.51, 2.51, 2.6, 2.7]}, "next_atom_beyond_those_A": 3.21, "Voronoi_volume_A3": 16.7, "Bader_charge_e": -0.71}, "top_over_the_lowest_form_eV": {"r²SCAN": 0.89}}, {"hop": 3, "between_forms": ["C", "D"], "atoms_that_move_A": [["Si", 2.57]], "Si_at_the_top": {"neighbours_A": {"Si": [2.3, 2.37], "Ti": [2.5, 2.52, 2.54, 2.76]}, "next_atom_beyond_those_A": 3.09, "Voronoi_volume_A3": 16.8, "Bader_charge_e": -0.74}, "top_over_its_two_ends_eV": {"r²SCAN": [0.39, 0.29]}, "top_over_the_lowest_form_eV": {"r²SCAN": 0.89}}], "lowest_route_in_any_direction": {"hops_in_a_repeat": 18, "repeat_A": 4.78, "highest_hop": 3, "migration_barrier_eV": {"r²SCAN": 0.89, "PBEsol": 0.99, "RPBE": 0.89}}}], "at_the_boundary": [{"defect": "S in place of Si, with one Si vacancy", "searched": {"PET-MAD": {"starts": 156, "forms": 125, "paths": 341}, "r²SCAN": {"forms": 26, "paths": 19, "further_tops_looked_at": 13}}, "forms": [{"form": "A", "S": {"height_A": 0.0, "neighbours_A": {"Ti": [2.4, 2.4, 2.6, 2.63, 2.63], "Si": [2.8, 2.8, 2.93, 2.95]}, "next_atom_beyond_those_A": 3.16, "Voronoi_volume_A3": 15.5, "from_the_nearest_Si_site_A": 0.19, "Bader_charge_e": -1.19}, "emptiest_Si_site_before_it_was_emptied": {"height_A": 0.0, "neighbours_A": {"Ti": [2.55, 2.55, 2.62, 2.62, 2.71], "Si": [2.57, 2.57, 2.64, 2.64, 2.87, 3.04]}, "next_atom_beyond_those_A": 3.32, "Voronoi_volume_A3": 13.6}, "nearest_atom_to_that_site_now_A": 2.4, "S_to_that_A": 2.4, "over_the_lowest_form_eV": {"r²SCAN": 0.0}}, {"form": "B", "S": {"height_A": 1.7, "neighbours_A": {"Ti": [2.42, 2.48, 2.53, 2.58], "Si": [2.46]}, "next_atom_beyond_those_A": 2.93, "Voronoi_volume_A3": 15.8, "from_the_nearest_Si_site_A": 0.39, "Bader_charge_e": -1.22}, "emptiest_Si_site_before_it_was_emptied": {"height_A": 0.0, "neighbours_A": {"Ti": [2.55, 2.55, 2.62, 2.62, 2.71], "Si": [2.57, 2.57, 2.64, 2.64, 2.87, 3.04]}, "next_atom_beyond_those_A": 3.32, "Voronoi_volume_A3": 13.6}, "nearest_atom_to_that_site_now_A": 2.28, "S_to_that_A": 2.28, "over_the_lowest_form_eV": {"r²SCAN": 0.26}}, {"form": "C", "S": {"height_A": 2.08, "neighbours_A": {"Ti": [2.52, 2.53, 2.54, 2.55], "Si": [2.53, 2.54]}, "next_atom_beyond_those_A": 2.99, "Voronoi_volume_A3": 15.6, "from_the_nearest_Si_site_A": 0.33, "Bader_charge_e": -1.16}, "emptiest_Si_site_before_it_was_emptied": {"height_A": 2.04, "neighbours_A": {"Si": [2.5, 2.53, 2.64, 2.64, 2.79], "Ti": [2.55, 2.56, 2.71, 2.73, 2.79]}, "next_atom_beyond_those_A": 3.17, "Voronoi_volume_A3": 13.7}, "nearest_atom_to_that_site_now_A": 2.31, "S_to_that_A": 2.32, "over_the_lowest_form_eV": {"r²SCAN": 1.36}}, {"form": "D", "S": {"height_A": 2.11, "neighbours_A": {"Ti": [2.51, 2.55, 2.56, 2.58], "Si": [2.51, 2.55]}, "next_atom_beyond_those_A": 2.94, "Voronoi_volume_A3": 15.5, "from_the_nearest_Si_site_A": 0.3, "Bader_charge_e": -1.16}, "emptiest_Si_site_before_it_was_emptied": {"height_A": 2.07, "neighbours_A": {"Si": [2.51, 2.51, 2.64, 2.73, 2.78, 3.11, 3.18, 3.18, 3.2], "Ti": [2.53, 2.53, 2.71, 2.72, 2.8]}, "next_atom_beyond_those_A": 4.14, "Voronoi_volume_A3": 13.7}, "nearest_atom_to_that_site_now_A": 2.36, "S_to_that_A": 2.36, "over_the_lowest_form_eV": {"r²SCAN": 1.88}}, {"form": "E", "S": {"height_A": 0.02, "neighbours_A": {"Ti": [2.44, 2.45, 2.56, 2.65, 2.65], "Si": [2.45, 2.8, 2.84, 2.94, 2.97]}, "next_atom_beyond_those_A": 3.14, "Voronoi_volume_A3": 14.0, "from_the_nearest_Si_site_A": 0.2, "Bader_charge_e": -1.2}, "emptiest_Si_site_before_it_was_emptied": {"height_A": 4.1, "neighbours_A": {"Si": [2.51, 2.51, 2.66, 2.79, 2.8, 3.17, 3.18, 3.2, 3.22], "Ti": [2.55, 2.57, 2.72, 2.76, 2.79]}, "next_atom_beyond_those_A": 4.16, "Voronoi_volume_A3": 14.0}, "nearest_atom_to_that_site_now_A": 2.47, "S_to_that_A": 4.18, "over_the_lowest_form_eV": {"r²SCAN": 1.98}}, {"form": "F", "S": {"height_A": 0.01, "neighbours_A": {"Ti": [2.42, 2.45, 2.56, 2.62, 2.64], "Si": [2.61, 2.76, 2.83, 2.84, 2.99]}, "next_atom_beyond_those_A": 3.05, "Voronoi_volume_A3": 14.0, "from_the_nearest_Si_site_A": 0.11, "Bader_charge_e": -1.17}, "emptiest_Si_site_before_it_was_emptied": {"height_A": 4.13, "neighbours_A": {"Si": [2.5, 2.53, 2.66, 2.78, 2.79, 3.18, 3.18, 3.19, 3.22], "Ti": [2.55, 2.55, 2.71, 2.78, 2.79]}, "next_atom_beyond_those_A": 4.16, "Voronoi_volume_A3": 13.9}, "nearest_atom_to_that_site_now_A": 2.37, "S_to_that_A": 4.57, "over_the_lowest_form_eV": {"r²SCAN": 1.99}}, {"form": "G", "S": {"height_A": 2.06, "neighbours_A": {"Ti": [2.48, 2.51, 2.59, 2.61, 2.8], "Si": [2.6, 2.67, 2.75, 2.85, 2.92]}, "next_atom_beyond_those_A": 3.16, "Voronoi_volume_A3": 14.1, "from_the_nearest_Si_site_A": 0.1, "Bader_charge_e": -1.16}, "emptiest_Si_site_before_it_was_emptied": {"height_A": 2.07, "neighbours_A": {"Si": [2.51, 2.51, 2.64, 2.73, 2.78, 3.11, 3.18, 3.18, 3.2], "Ti": [2.53, 2.53, 2.71, 2.72, 2.8]}, "next_atom_beyond_those_A": 4.14, "Voronoi_volume_A3": 13.7}, "nearest_atom_to_that_site_now_A": 2.46, "S_to_that_A": 4.85, "over_the_lowest_form_eV": {"r²SCAN": 2.08}}], "main_hops": [{"hop": 1, "between_forms": ["C", "D"], "atoms_that_move_A": [["S", 2.03]], "S_at_the_top": {"height_A": 2.21, "neighbours_A": {"Ti": [2.36, 2.41], "Si": [2.4]}, "next_atom_beyond_those_A": 2.67, "Voronoi_volume_A3": 16.5, "Bader_charge_e": -1.14}, "top_over_its_two_ends_eV": {"r²SCAN": [0.71, 0.19]}, "top_over_the_lowest_form_eV": {"r²SCAN": 2.07}}, {"hop": 2, "between_forms": ["D", "one that isn't listed"], "atoms_that_move_A": [["Si", 2.44]], "Si_at_the_top": {"height_A": 0.93, "neighbours_A": {"Si": [2.31, 2.4], "Ti": [2.47, 2.51, 2.52, 2.71]}, "next_atom_beyond_those_A": 3.17, "Voronoi_volume_A3": 16.4, "Bader_charge_e": -0.72}, "top_over_the_lowest_form_eV": {"r²SCAN": 2.14}}, {"hop": 3, "between_forms": ["G", "B"], "atoms_that_move_A": [["Si", 2.65], ["Si", 2.55]], "Si_at_the_top": {"height_A": 2.07, "neighbours_A": {"Si": [2.39, 2.42, 2.74, 2.84, 2.98], "Ti": [2.54, 2.55, 2.76, 2.85]}, "next_atom_beyond_those_A": 3.16, "Voronoi_volume_A3": 16.0, "Bader_charge_e": -0.47}, "top_over_its_two_ends_eV": {"r²SCAN": [0.14, 1.96]}, "top_over_the_lowest_form_eV": {"r²SCAN": 2.22}}, {"hop": 4, "between_forms": ["one that isn't listed", "F"], "atoms_that_move_A": [["Si", 2.32]], "Si_at_the_top": {"height_A": 2.98, "neighbours_A": {"Ti": [2.44, 2.49], "Si": [2.53, 2.58, 2.64, 2.81]}, "next_atom_beyond_those_A": 3.09, "Voronoi_volume_A3": 17.1, "Bader_charge_e": -0.49}, "top_over_the_lowest_form_eV": {"r²SCAN": 2.22}}, {"hop": 5, "between_forms": ["G", "one that isn't listed"], "atoms_that_move_A": [["Si", 2.49]], "Si_at_the_top": {"height_A": 0.74, "neighbours_A": {"Si": [2.32, 2.46], "Ti": [2.5, 2.5, 2.56, 2.61]}, "next_atom_beyond_those_A": 3.05, "Voronoi_volume_A3": 16.2, "Bader_charge_e": -0.7}, "top_over_the_lowest_form_eV": {"r²SCAN": 2.22}}, {"hop": 6, "between_forms": ["F", "E"], "atoms_that_move_A": [["Si", 2.57]], "Si_at_the_top": {"height_A": 4.11, "neighbours_A": {"Ti": [2.49, 2.52], "Si": [2.49, 2.53, 2.55, 2.56]}, "next_atom_beyond_those_A": 3.08, "Voronoi_volume_A3": 16.7, "Bader_charge_e": -0.54}, "top_over_its_two_ends_eV": {"r²SCAN": [0.27, 0.28]}, "top_over_the_lowest_form_eV": {"r²SCAN": 2.26}}], "lowest_route_along_[010]": {"hops_in_a_repeat": 31, "repeat_A": {"[010]": 8.23, "[-101]": 4.89}, "highest_hop": 6, "migration_barrier_eV": {"r²SCAN": 2.26, "PBEsol": 2.21, "RPBE": 2.06}}, "lowest_route_along_[-101]": {"hops_in_a_repeat": 44, "repeat_A": {"[010]": 0.0, "[-101]": 4.89}, "highest_hop": 5, "migration_barrier_eV": {"r²SCAN": 2.22, "PBEsol": 2.14, "RPBE": 2.02}}}], "result": {"in the perfect crystal": {"migration_barrier_eV": {"r²SCAN": 0.89, "PBEsol": 0.99, "RPBE": 0.89}}, "along [010]": {"migration_barrier_eV": {"r²SCAN": 2.26, "PBEsol": 2.21, "RPBE": 2.06}}, "along [-101]": {"migration_barrier_eV": {"r²SCAN": 2.22, "PBEsol": 2.14, "RPBE": 2.02}}, "segregation_energy_eV_negative_if_bound": {"r²SCAN": -1.29, "PBEsol": -1.22, "RPBE": -1.17}, "easiest_top_over_the_lowest_state_in_the_perfect_crystal_eV": {"r²SCAN": 0.93, "PBEsol": 0.92, "RPBE": 0.86}, "easiest_direction_less_the_perfect_crystal_eV": {"r²SCAN": 1.33, "PBEsol": 1.15, "RPBE": 1.14}, "agreement": "The methods agree on the sign. In r²SCAN, PBEsol and RPBE the migration barrier is higher along the boundary. They span 0.19 eV, or 14% of the largest.", "with_the_segregation_energy_counted": {"about": "That difference plus the segregation energy is the change in the activation energy of the flux that this defect carries, while it's dilute and in equilibrium with the perfect crystal. A strongly bound one soon fills its sites, and then gains less. Another defect may carry more.", "easiest_direction_less_the_perfect_crystal_eV": {"r²SCAN": 0.04, "PBEsol": -0.07, "RPBE": -0.03}, "agreement": "In PBEsol that flux has a lower activation energy along the boundary. In r²SCAN and RPBE the difference is within 0.05 eV of zero. They span 0.11 eV, or 157% of the largest."}, "log10_rates": {"about": "The common logarithm of (kT/h) exp(−E/kT), per second, with that migration barrier as E. The prefactor is assumed, and entropies and correlation are left out, so it may be off by a few powers of ten. It's for a defect that is already there.", "at_100_C": {"easiest direction": {"r²SCAN": -17.1, "PBEsol": -16.0, "RPBE": -14.4, "spread": 2.7}, "perfect crystal": {"r²SCAN": 0.9, "PBEsol": -0.5, "RPBE": 0.9, "spread": 1.4}}, "at_400_C": {"easiest direction": {"r²SCAN": -3.5, "PBEsol": -2.9, "RPBE": -2.0, "spread": 1.5}, "perfect crystal": {"r²SCAN": 6.5, "PBEsol": 5.7, "RPBE": 6.5, "spread": 0.8}}}}, "structures": {"of": "S in place of Si, with one Si vacancy, at the boundary, relaxed in r²SCAN", "cell_A": [[8.228, 4.885, 0.0], [-8.228, 4.885, 0.0], [0.0, 0.0, 28.9399]], "boundary_at_z_A": 14.47, "symbols": "Ti Ti Ti Ti Ti Ti Ti Ti Ti Ti Ti Ti Si Si Si Si Si Si Si Si Ti Ti Ti Ti Ti Ti Ti Ti Ti Ti Ti Ti Ti Ti Ti Ti Ti Ti Ti Ti Ti Ti Ti Ti Ti Ti Ti Ti Ti Ti Ti Ti Ti Ti Ti Ti Ti Ti Ti Ti Ti Ti Ti Ti Si Si Si Si Si Si Si Si Si Si Si Si Si Si Si Si Si Si Si Si Si Si Si Si Si Si Si Si Si Si Si Si Si Si Si Si Si Si Si Si Si Si Si Si Si Si Si Si Si Si Si Si Si Si Si Si Si Si Si Si Si Si Si Si Si Si Si Si Si Si Si Si Si Si Si Si Si Si Si Si Si Si Si Si Si Si Si Si Si Si Si Si Si Si Si Si Si Si Si Si Si Si S", "lowest_form_A": [[5.16, 2.87, 0.0], [7.18, 0.42, 0.0], [1.04, 1.7, 1.98], [3.08, 4.14, 1.98], [1.04, 1.7, 26.96], [3.08, 4.14, 26.96], [5.16, 7.75, 0.0], [7.18, 5.31, 0.0], [1.04, 6.58, 1.98], [3.08, 9.02, 1.98], [1.04, 6.58, 26.96], [3.08, 9.02, 26.96], [2.46, 2.66, 0.0], [7.82, 2.87, 0.0], [4.52, 0.43, 0.0], [1.66, 0.22, 0.0], [2.46, 7.55, 0.0], [7.82, 7.75, 0.0], [4.52, 5.31, 0.0], [1.66, 5.1, 0.0], [5.14, 0.54, 4.13], [7.2, 2.98, 4.13], [3.08, 1.8, 6.18], [1.03, 4.24, 6.18], [5.15, 3.09, 8.3], [7.2, 0.65, 8.3], [3.08, 4.36, 10.33], [1.03, 1.9, 10.35], [7.15, 3.18, 12.57], [5.17, 0.78, 12.51], [3.14, 2.02, 14.47], [1.06, 4.46, 14.47], [7.15, 3.18, 16.37], [5.17, 0.78, 16.43], [3.08, 4.36, 18.61], [1.03, 1.9, 18.59], [5.15, 3.09, 20.64], [7.2, 0.65, 20.64], [1.03, 4.24, 22.76], [3.08, 1.8, 22.76], [5.14, 0.54, 24.8], [7.2, 2.98, 24.81], [5.15, 5.42, 4.14], [7.2, 7.87, 4.14], [3.08, 6.69, 6.18], [1.03, 9.13, 6.18], [5.14, 7.98, 8.3], [7.2, 5.53, 8.3], [3.09, 9.24, 10.35], [1.03, 6.79, 10.36], [7.2, 8.08, 12.49], [5.16, 5.64, 12.52], [3.07, 6.9, 14.47], [1.03, 9.35, 14.47], [7.2, 8.08, 16.45], [5.16, 5.64, 16.42], [3.09, 9.24, 18.59], [1.03, 6.79, 18.58], [5.14, 7.98, 20.64], [7.2, 5.53, 20.64], [1.03, 9.13, 22.76], [3.08, 6.69, 22.76], [5.15, 5.42, 24.8], [7.2, 7.86, 24.8], [0.29, 4.14, 2.04], [3.82, 1.69, 2.04], [5.87, 4.15, 2.07], [6.47, 1.71, 2.07], [1.76, 2.95, 4.1], [2.36, 0.51, 4.1], [4.42, 2.98, 4.13], [7.92, 0.54, 4.13], [0.31, 1.8, 6.2], [3.8, 4.25, 6.2], [6.48, 4.26, 6.21], [5.87, 1.82, 6.21], [2.36, 3.07, 8.26], [1.75, 0.63, 8.27], [7.92, 3.09, 8.28], [4.43, 0.65, 8.27], [0.3, 4.35, 10.36], [3.8, 1.91, 10.32], [6.49, 1.94, 10.4], [5.87, 4.38, 10.38], [2.36, 0.74, 12.42], [1.76, 3.18, 12.41], [7.94, 0.72, 12.47], [4.35, 3.24, 12.35], [0.38, 2.04, 14.47], [3.72, 4.47, 14.47], [6.62, 4.83, 14.47], [7.94, 0.72, 16.47], [4.35, 3.24, 16.58], [2.36, 0.74, 16.52], [1.75, 3.18, 16.53], [6.49, 1.94, 18.54], [5.87, 4.38, 18.56], [3.8, 1.91, 18.61], [0.3, 4.35, 18.58], [7.92, 3.08, 20.66], [4.43, 0.65, 20.67], [1.75, 0.63, 20.67], [2.36, 3.07, 20.68], [5.86, 1.82, 22.73], [6.48, 4.26, 22.73], [3.8, 4.25, 22.74], [0.31, 1.8, 22.74], [7.92, 0.54, 24.81], [4.42, 2.98, 24.81], [1.76, 2.95, 24.84], [2.36, 0.51, 24.84], [5.87, 4.15, 26.87], [6.47, 1.7, 26.87], [0.29, 4.14, 26.9], [3.82, 1.69, 26.9], [0.29, 9.02, 2.04], [3.82, 6.58, 2.04], [5.87, 9.03, 2.07], [6.47, 6.59, 2.07], [1.76, 7.84, 4.1], [2.36, 5.4, 4.1], [4.42, 7.87, 4.13], [7.92, 5.43, 4.13], [0.31, 6.69, 6.2], [3.8, 9.13, 6.2], [6.48, 9.15, 6.21], [5.86, 6.71, 6.21], [2.37, 7.96, 8.27], [1.75, 5.52, 8.27], [7.92, 7.97, 8.28], [4.42, 5.53, 8.28], [0.31, 9.22, 10.35], [3.82, 6.79, 10.36], [6.47, 6.83, 10.39], [5.88, 9.28, 10.38], [2.35, 5.62, 12.41], [1.76, 8.07, 12.41], [7.93, 5.64, 12.42], [4.45, 8.1, 12.46], [5.78, 7.24, 14.47], [0.46, 6.9, 14.47], [3.69, 9.33, 14.47], [7.93, 5.64, 16.52], [4.45, 8.1, 16.48], [2.36, 5.62, 16.53], [1.76, 8.07, 16.53], [6.47, 6.83, 18.55], [5.88, 9.27, 18.56], [3.81, 6.79, 18.58], [0.31, 9.22, 18.59], [7.92, 7.97, 20.66], [4.42, 5.53, 20.66], [1.75, 5.52, 20.67], [2.37, 7.96, 20.67], [5.86, 6.71, 22.73], [6.48, 9.15, 22.73], [3.8, 9.13, 22.74], [0.31, 6.69, 22.74], [7.92, 5.42, 24.81], [4.42, 7.87, 24.81], [1.76, 7.84, 24.84], [2.36, 5.4, 24.84], [5.87, 9.03, 26.87], [6.47, 6.59, 26.87], [0.29, 9.02, 26.9], [3.82, 6.58, 26.9], [5.74, 2.03, 14.47]], "top_of_the_easiest_route_A": [[5.16, 2.87, 0.0], [7.18, 0.42, 0.0], [1.04, 1.7, 1.98], [3.08, 4.14, 1.98], [1.04, 1.7, 26.96], [3.08, 4.14, 26.96], [5.16, 7.75, 0.0], [7.18, 5.31, 0.0], [1.04, 6.58, 1.98], [3.08, 9.02, 1.98], [1.04, 6.58, 26.96], [3.08, 9.02, 26.96], [2.46, 2.66, 0.0], [7.82, 2.87, 0.0], [4.52, 0.43, 0.0], [1.66, 0.22, 0.0], [2.46, 7.55, 0.0], [7.82, 7.75, 0.0], [4.52, 5.31, 0.0], [1.66, 5.1, 0.0], [5.15, 0.54, 4.13], [7.2, 2.98, 4.13], [3.09, 1.8, 6.17], [1.04, 4.24, 6.17], [5.15, 3.09, 8.28], [7.22, 0.63, 8.27], [3.09, 4.35, 10.34], [1.05, 1.89, 10.34], [7.23, 3.1, 12.47], [5.25, 0.74, 12.44], [3.08, 2.03, 14.48], [0.92, 4.47, 14.37], [7.16, 3.2, 16.48], [5.11, 0.74, 16.52], [3.05, 4.36, 18.58], [1.0, 1.92, 18.6], [5.13, 3.09, 20.66], [7.2, 0.66, 20.66], [1.02, 4.25, 22.77], [3.08, 1.81, 22.76], [5.14, 0.54, 24.81], [7.19, 2.98, 24.81], [5.15, 5.42, 4.13], [7.2, 7.86, 4.12], [3.09, 6.68, 6.18], [1.03, 9.12, 6.17], [5.15, 7.96, 8.28], [7.22, 5.51, 8.29], [3.1, 9.23, 10.33], [1.02, 6.76, 10.38], [7.22, 8.14, 12.49], [5.19, 5.64, 12.46], [3.08, 6.92, 14.49], [1.04, 9.37, 14.46], [7.16, 8.07, 16.47], [5.19, 5.64, 16.49], [3.07, 9.25, 18.62], [1.0, 6.82, 18.62], [5.12, 7.97, 20.65], [7.19, 5.54, 20.66], [1.02, 9.14, 22.77], [3.08, 6.69, 22.77], [5.14, 5.43, 24.81], [7.19, 7.87, 24.81], [0.29, 4.13, 2.04], [3.82, 1.69, 2.04], [5.87, 4.15, 2.07], [6.47, 1.7, 2.07], [1.77, 2.95, 4.09], [2.36, 0.51, 4.1], [4.42, 2.98, 4.13], [7.93, 0.54, 4.12], [0.33, 1.79, 6.18], [3.81, 4.24, 6.19], [6.48, 4.26, 6.2], [5.87, 1.82, 6.2], [2.37, 3.07, 8.26], [1.76, 0.62, 8.26], [7.93, 3.07, 8.26], [4.43, 0.64, 8.27], [0.34, 4.31, 10.23], [3.83, 1.91, 10.37], [6.43, 1.97, 10.28], [5.87, 4.39, 10.36], [2.37, 0.73, 12.4], [1.85, 3.16, 12.41], [4.4, 3.19, 12.5], [5.74, 2.2, 14.49], [0.41, 2.02, 14.45], [3.27, 4.53, 15.21], [6.57, 4.62, 14.45], [7.89, 0.74, 16.54], [4.47, 3.15, 16.64], [2.33, 0.77, 16.54], [1.66, 3.21, 16.52], [6.45, 1.94, 18.59], [5.86, 4.39, 18.6], [3.76, 1.92, 18.64], [0.33, 4.38, 18.58], [7.91, 3.1, 20.68], [4.42, 0.64, 20.68], [1.74, 0.64, 20.68], [2.35, 3.09, 20.68], [5.86, 1.83, 22.74], [6.47, 4.27, 22.74], [3.8, 4.25, 22.74], [0.3, 1.81, 22.74], [7.92, 0.55, 24.81], [4.41, 2.98, 24.81], [1.76, 2.96, 24.85], [2.35, 0.52, 24.85], [5.87, 4.15, 26.87], [6.47, 1.71, 26.87], [0.29, 4.14, 26.9], [3.82, 1.69, 26.9], [0.29, 9.02, 2.04], [3.82, 6.58, 2.04], [5.88, 9.03, 2.07], [6.47, 6.59, 2.06], [1.76, 7.84, 4.09], [2.36, 5.39, 4.1], [4.42, 7.86, 4.13], [7.92, 5.42, 4.12], [0.32, 6.68, 6.19], [3.81, 9.13, 6.2], [6.48, 9.14, 6.19], [5.87, 6.7, 6.2], [2.38, 7.96, 8.26], [1.78, 5.53, 8.26], [7.91, 7.94, 8.22], [4.43, 5.52, 8.27], [0.33, 9.21, 10.34], [3.83, 6.79, 10.34], [6.49, 6.82, 10.37], [5.89, 9.26, 10.32], [2.5, 5.59, 12.46], [1.82, 8.06, 12.42], [7.94, 5.62, 12.42], [4.43, 8.09, 12.44], [5.76, 7.07, 14.47], [0.53, 6.94, 14.72], [3.72, 9.37, 14.48], [6.42, 9.52, 14.55], [7.94, 5.64, 16.5], [4.36, 8.05, 16.53], [1.79, 8.1, 16.55], [6.45, 6.83, 18.58], [5.87, 9.26, 18.59], [3.75, 6.77, 18.55], [0.3, 9.25, 18.6], [7.91, 7.98, 20.67], [4.41, 5.54, 20.66], [1.75, 5.52, 20.68], [2.35, 7.96, 20.68], [5.85, 6.71, 22.74], [6.47, 9.15, 22.74], [3.8, 9.14, 22.75], [0.31, 6.7, 22.75], [7.92, 5.43, 24.81], [4.42, 7.87, 24.81], [1.76, 7.84, 24.85], [2.35, 5.4, 24.85], [5.87, 9.03, 26.87], [6.47, 6.59, 26.87], [0.29, 9.02, 26.9], [3.82, 6.58, 26.9], [8.02, 0.75, 12.39]]}, "run_times": ["search for forms and paths on the learned potential PET-MAD (167 atoms): 1,395 s on 16 vCPUs (AMD EPYC).", "r²SCAN relaxations of forms, paths and saddles in the DFT code, 27 runs (167 atoms): 12 to 98 s each on one H100.", "force constants on the learned potential PET-MAD, from which DFT's optimiser starts, 25 runs (167 atoms): 39 to 300 s each on 8 vCPUs (AMD EPYC, Intel Xeon).", "search for forms and paths on the learned potential PET-MAD, 10 runs (95 to 167 atoms): 2 to 384 s each on 8 vCPUs (AMD EPYC, Intel Xeon).", "r²SCAN relaxations of forms, paths and saddles in the DFT code, 13 runs (95 to 167 atoms): 122 to 4,982 s each on 8 vCPUs (AMD EPYC, Intel Xeon, Intel Xeon Platinum 8488C).", "r²SCAN single point, with a search for lower electronic states, in the DFT code, 13 runs (167 atoms): 31 to 49 s each on one H100.", "PBEsol stresses of the perfect crystal, for its lattice, in the DFT code (6 atoms): 76 s on 16 vCPUs (AMD EPYC).", "PBEsol single point, with a search for lower electronic states, in the DFT code, 4 runs (167 atoms): 20 to 30 s each on one H100.", "RPBE stresses of the perfect crystal, for its lattice, in the DFT code (6 atoms): 59 s on 16 vCPUs (AMD EPYC).", "RPBE single point, with a search for lower electronic states, in the DFT code, 4 runs (167 atoms): 19 to 26 s each on one H100.", "r²SCAN single point, with a search for lower electronic states, in the DFT code (168 atoms): 27 s on one H200.", "PBEsol single point, with a search for lower electronic states, in the DFT code (168 atoms): 18 s on one H200.", "RPBE single point, with a search for lower electronic states, in the DFT code (168 atoms): 17 s on one H200.", "r²SCAN single point, with a search for lower electronic states, in the DFT code, 8 runs (95 to 96 atoms): 278 to 854 s each on 8 vCPUs (AMD EPYC, AMD EPYC 9755, Intel Xeon).", "PBEsol single point, with a search for lower electronic states, in the DFT code, 4 runs (95 to 96 atoms): 115 to 450 s each on 8 vCPUs (AMD EPYC, Intel Xeon).", "RPBE single point, with a search for lower electronic states, in the DFT code, 4 runs (95 to 96 atoms): 99 to 253 s each on 8 vCPUs (AMD EPYC, Intel Xeon)."]}